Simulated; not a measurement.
{"material": "Pnma GeS(001) on Fd-3m MgIn₂S₄(100)", "family": "junctions of semiconductors and insulators", "design": {"substrate": "MgIn2S4", "film": "GeS", "fit": 1}, "method": "One abrupt interface between two stoichiometric slabs in vacuum, at 0 K, with the film strained to the substrate. Indices are on the axes of each space group's standard setting. Each crystal was relaxed beforehand in r²SCAN+rVV10 in VASP. The learned potential PET-MAD ranked its faces and endings, and with D3 chose the arrangement, and but for magnetic metals and some other magnets set the film's thinning and inner displacements and each slab's far face, which DFT holds as they are. r²SCAN+rVV10 in our DFT code (PAW, 480 eV, dipole correction) relaxed up to 6 Å on each side of the interface, and the same atoms of each slab alone, for up to three pairs of endings. The values are those of the pair with the highest work of separation less the cost of its two cuts, which is the potential's less what the bare slabs gain in DFT. A further search with PET-MAD and D3 then tried MgIn₂S₄(100) ending in a chessboard of its tetrahedral cations, which needs a doubled cell. Its best pair of endings was relaxed in the same way, with its next if that was within 0.5 J/m², unless the potential put them over 1.5 J/m² behind the first search's best. They're ranked against single points of the first search's leading pair on that build. In that ranking the cuts' costs are from the bare slabs' DFT energies, with the potential's allowance for one face of a slab having relaxed more than the other. Any lead of under 0.4 J/m² then counts as a tie. Band edges are those of the unstrained bulk crystals in HSE06, plus any spin–orbit shift, lined up by the atoms' potentials in each slab's middle, and followed to the interface along any field there. The spin–orbit shifts of MgIn₂S₄ and GeS are from r²SCAN in VASP.", "check_against_measurements": {"summary": "The valence offsets were compared with published measurements on 103 pairs, whatever face was measured, and the conduction offsets on 40, many of them derived from measured gaps. They were 0.91 and 0.93 eV off (root mean square). Half of the valence offsets were within 0.38 eV, but 19 missed by over 1 eV, and the worst by 3.9 eV. Sorted afterwards, those with a face that is said to be made neutral by a partly filled plane, or with a warning of a field, did no better than predicting no change, and those with a gap of over 6 eV were about 1.2 eV off. The work and the dipole are unchecked. About a fifth of the library was added after this comparison: most of its magnets, ordered alloys and semimetals, every crystal of over 24 atoms, and those with Pr, Nd or a noble gas.", "properties": {"valence offset": {"bar": "missed, with a mean error in a change of 0.92 eV, against a bar of 0.35 and 1.76 for predicting no change", "least_change_taken_as_resolved": "0.95 eV"}, "conduction offset": {"bar": "missed, with a mean error in a change of 0.70 eV, against a bar of 0.35 and 1.42 for predicting no change", "least_change_taken_as_resolved": "0.95 eV"}}}, "known_limit": "Our DFT code often warns that a k-mesh, which is shifted off Γ, lacks the crystal's symmetry. For 107 bulk crystals with that warning, the HSE06 gaps were within 0.1 eV of VASP's. Its effect on the slabs is untested.", "warnings": ["Nothing tests how far the two crystals would react in time, or whether this interface could be grown. Other faces, endings or oxygen contents can give very different values."], "caution": "Some of these results are doubtful; see the notes after them.", "substrate": {"formula": "MgIn2S4", "space_group": "Fd-3m", "lattice_lengths_A": [10.764, 10.764, 10.764], "face": "(100)", "cells_in_the_ending": 2, "outer_planes_before_relaxing": "Mg, In₄S₈ at 1.3 Å, Mg₂ at 2.7 Å", "on_the_relaxed_bare_face": "each element's outermost atom lies at a depth of 0.0 Å for S, 0.3 Å for Mg and 0.5 Å for In", "hse06_gap_eV": 2.73, "r2scan_rvv10_gap_without_spin_orbit_coupling_eV": 2.17, "spin_orbit_coupling_included": true, "bare_ionisation_energy_eV": 6.88, "bare_electron_affinity_eV": 4.15}, "film": {"formula": "GeS", "space_group": "Pnma", "lattice_lengths_A": [10.519, 3.602, 4.409], "face": "(001)", "cells_in_the_ending": 1, "outer_planes_before_relaxing": "Ge, S₂ at 1.6 Å, Ge at 2.2 Å", "on_the_relaxed_bare_face": "each element's outermost atom lies at a depth of 0.0 Å for Ge and 1.2 Å for S", "note": "The lattice lengths are the unstrained crystal's, and the bare levels the strained film's.", "hse06_gap_eV": 1.69, "r2scan_rvv10_gap_without_spin_orbit_coupling_eV": 1.31, "spin_orbit_coupling_included": true, "bare_ionisation_energy_eV": 5.11, "bare_electron_affinity_eV": 3.43}, "fit": "3 cells of GeS(001) on 2 of MgIn₂S₄(100), with [010] along [001], in 115.9 Å² and 218 atoms; the film is strained by +2.3% and −0.4% in the plane and −0.1% along its normal", "values": {"valence_offset_eV": 1.3, "conduction_offset_eV": 0.26, "work_of_separation_J_per_m2": 0.35, "shortest_distance_across_A": 2.32, "interface_dipole_eV": -0.46, "alignment": "staggered (type II), with the lower conduction edge in MgIn₂S₄ and the higher valence edge in GeS"}, "standard_errors": {}, "definitions": {"valence_offset_eV": "The film's valence edge less the substrate's.", "conduction_offset_eV": "The film's conduction edge less the substrate's.", "work_of_separation_J_per_m2": "The energy to part the interface into two relaxed slabs, with the film still strained.", "shortest_distance_across_A": "The shortest distance between an atom of the substrate and one of the film.", "interface_dipole_eV": "How far joining raises the film's levels against the substrate's, from where a common vacuum level puts them."}, "search": ["the learned potential PET-MAD, with D3's dispersion, relaxed 32 placings in its first search and 32 more in its further one, and has a work of separation of 0.33 J/m² for the reported placing", "MgIn₂S₄(100) is made neutral by a partly filled outer plane, and ends, before relaxing and in 2 cells of its face, in Mg, In₄S₈ at 1.3 Å, Mg₂ at 2.7 Å", "GeS ends, before relaxing and in one cell of its face, in Ge, S₂ at 1.6 Å, Ge at 2.2 Å"], "other_endings": ["in the same functional, on the earlier build, with MgIn₂S₄ ending in InS₂, Mg at 1.4 Å, In₂S₄ at 2.8 Å (the cut goes through a plane of In₂S₄, and leaves it partly filled, with InS₂) (in 1 cell of its face), which ranks 0.45 J/m² behind: valence offset +2.04 eV, conduction offset +1.00 eV, dipole −0.36 eV and work of separation 0.27 J/m², with a bare ionisation energy of 7.52 eV for MgIn₂S₄ and Ge–S nearest across (its joined cell's furthest atom, of Ge, moved 1.56 Å; less sure, for a rearranged joined cell)"], "bonding": "shortest distance across 2.32 Å (Ge–S, the film's atom first); contacts within 1.17 times their covalent radii and 0.7 Å of both atoms' shortest: Ge–S 0.9 per nm² at 2.32 Å, S–Mg 0.9 per nm² at 2.44 Å, Ge–In 1.7 per nm² at 2.73–2.74 Å", "structure": {"cell_A": [[7.612, 7.612, 0.0], [-7.612, 7.612, 0.0], [0.0, 0.0, 56.0]], "symbols": "Mg S S S S In In In In S S S S Mg Mg S S S S In In In In S S S S Mg Mg S S S S In In In In S S S S Mg Mg S S S S In In In In S S S S Mg Mg S S S S In In In In S S S S Mg Mg S S S S In In In In S S S S Mg Mg S S S S In In In In S S S S Mg Ge S S Ge Ge S S Ge Ge S S Ge Ge S S Ge Ge S S Ge Ge S S Ge Ge S S Ge Ge S S Ge Ge S S Ge Ge S S Ge Ge S S Ge Ge S S Ge Ge S S Ge Ge S S Ge Ge S S Ge Ge S S Ge Ge S S Ge Ge S S Ge Ge S S Ge Ge S S Ge Ge S S Ge Ge S S Ge Ge S S Ge Ge S S Ge Ge S S Ge Ge S S Ge Ge S S Ge Ge S S Ge Ge S S Ge Ge S S Ge", "substrate_atoms": 98, "positions_from_the_learned_potential_A": [[-2.39, 3.82, 7.81], [-0.03, 9.23, 7.52], [-0.03, 13.6, 7.52], [-0.22, 1.94, 7.58], [-0.24, 5.66, 7.58], [5.69, 7.64, 8.01], [1.66, 7.45, 8.03], [-1.93, 7.58, 8.01], [-5.95, 7.76, 8.02], [-3.82, 5.8, 7.82], [3.81, 9.44, 7.82], [3.69, 5.95, 7.8], [-3.92, 9.28, 7.81], [0.02, 11.42, 8.86], [0.21, 3.8, 9.13], [1.99, 7.58, 10.52], [-2.05, 7.59, 10.54], [-5.62, 7.64, 10.52], [5.56, 7.64, 10.54], [3.74, 9.52, 10.43], [3.86, 5.69, 10.4], [-3.75, 9.53, 10.4], [-3.88, 5.71, 10.43], [-1.95, 11.42, 10.46], [1.97, 11.42, 10.5], [-1.99, 3.81, 10.42], [2.09, 3.81, 10.57], [-0.02, 7.62, 11.87], [7.59, 7.61, 11.87], [-3.81, 5.61, 13.07], [-3.81, 9.62, 13.07], [3.81, 5.61, 13.07], [3.81, 9.62, 13.07], [1.9, 3.81, 13.14], [-1.9, 3.81, 13.14], [1.9, 11.42, 13.14], [-1.9, 11.42, 13.14], [-0.0, 9.62, 13.22], [-0.0, 5.61, 13.22], [-0.0, 2.01, 13.22], [-0.0, 13.22, 13.22], [-3.81, 7.61, 14.49], [3.81, 7.61, 14.49], [-1.8, 3.81, 15.76], [1.8, 11.42, 15.76], [-1.8, 11.42, 15.76], [1.8, 3.81, 15.76], [0.0, 5.71, 15.83], [0.0, 1.9, 15.83], [-0.0, 13.32, 15.83], [-0.0, 9.51, 15.83], [-5.81, 7.61, 15.91], [-1.8, 7.61, 15.91], [1.8, 7.61, 15.91], [5.81, 7.61, 15.91], [3.81, 11.42, 17.18], [3.81, 3.81, 17.18], [0.0, 9.41, 18.45], [0.0, 13.42, 18.45], [0.0, 1.8, 18.45], [0.0, 5.81, 18.45], [5.71, 7.61, 18.53], [1.9, 7.61, 18.53], [-1.9, 7.61, 18.53], [-5.71, 7.61, 18.53], [-3.81, 5.81, 18.6], [3.81, 9.41, 18.6], [3.81, 5.81, 18.6], [-3.81, 9.41, 18.6], [0.03, 11.41, 19.79], [-0.06, 3.81, 19.85], [2.01, 7.61, 21.17], [-1.99, 7.58, 21.17], [-5.63, 7.6, 21.16], [5.62, 7.64, 21.13], [3.81, 9.5, 21.31], [3.82, 5.72, 21.18], [-3.79, 9.46, 21.21], [-3.82, 5.74, 21.22], [-2.0, 11.37, 21.1], [2.03, 11.43, 21.18], [-2.01, 3.83, 21.36], [2.0, 3.76, 21.17], [0.02, 7.62, 22.71], [-0.06, 15.03, 22.56], [-4.02, 5.72, 23.94], [-3.75, 9.61, 23.8], [3.98, 5.5, 23.71], [3.81, 9.77, 23.92], [1.95, 3.88, 23.68], [-2.07, 4.14, 23.92], [1.79, 11.33, 23.7], [-1.74, 11.34, 23.6], [-0.01, 9.62, 24.21], [0.04, 5.56, 24.11], [0.49, 1.61, 24.28], [0.04, 13.15, 24.1], [-5.07, 7.81, 24.92], [-3.69, 5.46, 48.48], [-3.12, 7.43, 47.2], [-2.22, 3.99, 47.23], [-4.84, 9.15, 46.74], [-1.15, 5.45, 45.62], [-5.92, 7.69, 45.15], [0.55, 3.77, 45.09], [-4.24, 6.01, 44.42], [-0.49, 2.27, 43.49], [-3.22, 7.53, 42.84], [-2.15, 3.93, 42.76], [-4.9, 9.2, 42.21], [-1.09, 5.4, 41.16], [-5.96, 7.72, 40.61], [0.59, 3.72, 40.56], [-4.28, 6.04, 40.01], [-0.47, 2.24, 38.96], [-3.22, 7.52, 38.41], [-2.15, 3.93, 38.36], [-4.9, 9.2, 37.8], [-1.09, 5.4, 36.76], [-5.96, 7.72, 36.21], [0.59, 3.72, 36.16], [-4.28, 6.04, 35.6], [-0.47, 2.24, 34.56], [-3.22, 7.52, 34.0], [-2.15, 3.93, 33.95], [-4.9, 9.2, 33.4], [-1.09, 5.4, 32.35], [-5.96, 7.71, 31.8], [0.58, 3.73, 31.73], [-4.28, 6.03, 31.12], [-0.47, 2.22, 30.12], [-3.17, 7.53, 29.55], [-2.17, 3.93, 29.5], [-4.92, 9.1, 28.89], [-1.08, 5.41, 27.92], [-5.73, 7.58, 27.29], [0.57, 3.6, 27.48], [-0.86, 2.65, 25.86], [1.39, 10.54, 48.48], [1.95, 12.5, 47.2], [2.85, 9.07, 47.23], [0.24, 14.22, 46.74], [3.93, 10.53, 45.62], [-0.85, 12.77, 45.15], [5.62, 8.84, 45.09], [0.83, 11.08, 44.42], [4.59, 7.34, 43.49], [1.85, 12.6, 42.84], [2.93, 9.0, 42.76], [0.17, 14.27, 42.21], [3.99, 10.48, 41.16], [-0.89, 12.79, 40.61], [5.67, 8.79, 40.56], [0.8, 11.11, 40.01], [4.61, 7.32, 38.96], [1.85, 12.59, 38.41], [2.93, 9.0, 38.36], [0.17, 14.27, 37.8], [3.99, 10.48, 36.76], [-0.89, 12.79, 36.21], [5.67, 8.79, 36.16], [0.8, 11.11, 35.6], [4.61, 7.32, 34.56], [1.85, 12.59, 34.0], [2.93, 9.0, 33.95], [0.17, 14.27, 33.4], [3.99, 10.48, 32.35], [-0.88, 12.8, 31.79], [5.64, 8.79, 31.73], [0.77, 11.11, 31.1], [4.64, 7.3, 30.12], [1.85, 12.56, 29.52], [2.94, 8.95, 29.39], [0.26, 14.28, 28.8], [4.0, 10.46, 27.87], [-0.93, 12.78, 27.35], [5.77, 8.82, 27.34], [5.32, 6.73, 25.95], [-1.15, 8.0, 48.48], [-0.58, 9.97, 47.2], [0.31, 6.53, 47.23], [-2.3, 11.69, 46.74], [1.39, 7.99, 45.62], [-3.38, 10.23, 45.15], [3.09, 6.31, 45.09], [-1.7, 8.55, 44.42], [2.05, 4.81, 43.49], [-0.69, 10.06, 42.84], [0.39, 6.47, 42.76], [-2.37, 11.74, 42.21], [1.45, 7.94, 41.16], [-3.42, 10.26, 40.61], [3.13, 6.26, 40.56], [-1.74, 8.57, 40.01], [2.07, 4.78, 38.96], [-0.68, 10.05, 38.41], [0.39, 6.47, 38.36], [-2.37, 11.74, 37.8], [1.45, 7.94, 36.76], [-3.42, 10.26, 36.21], [3.13, 6.26, 36.16], [-1.74, 8.57, 35.6], [2.07, 4.78, 34.56], [-0.68, 10.05, 34.0], [0.39, 6.47, 33.95], [-2.37, 11.74, 33.4], [1.45, 7.94, 32.35], [-3.42, 10.26, 31.81], [3.14, 6.26, 31.71], [-1.73, 8.61, 31.13], [2.09, 4.76, 30.15], [-0.74, 10.1, 29.49], [0.44, 6.46, 29.43], [-2.41, 11.83, 28.99], [1.49, 7.87, 27.76], [-3.49, 10.34, 27.34], [3.23, 6.18, 27.28], [2.55, 4.17, 26.33]], "relaxed_positions_A": [[-2.39, 3.82, 7.81], [-0.03, 9.23, 7.52], [-0.03, 13.6, 7.52], [-0.22, 1.94, 7.58], [-0.24, 5.66, 7.58], [5.69, 7.64, 8.01], [1.66, 7.45, 8.03], [-1.93, 7.58, 8.01], [-5.95, 7.76, 8.02], [-3.82, 5.8, 7.82], [3.81, 9.44, 7.82], [3.69, 5.95, 7.8], [-3.92, 9.28, 7.81], [0.02, 11.42, 8.86], [0.21, 3.8, 9.13], [1.99, 7.58, 10.52], [-2.05, 7.59, 10.54], [-5.62, 7.64, 10.52], [5.56, 7.64, 10.54], [3.74, 9.52, 10.43], [3.86, 5.69, 10.4], [-3.75, 9.53, 10.4], [-3.88, 5.71, 10.43], [-1.95, 11.42, 10.46], [1.97, 11.42, 10.5], [-1.99, 3.81, 10.42], [2.09, 3.81, 10.57], [-0.02, 7.62, 11.87], [7.59, 7.61, 11.87], [-3.81, 5.61, 13.07], [-3.81, 9.62, 13.07], [3.81, 5.61, 13.07], [3.81, 9.62, 13.07], [1.9, 3.81, 13.14], [-1.9, 3.81, 13.14], [1.9, 11.42, 13.14], [-1.9, 11.42, 13.14], [0.0, 9.62, 13.22], [0.0, 5.61, 13.22], [0.0, 2.01, 13.22], [0.0, 13.22, 13.22], [-3.81, 7.61, 14.49], [3.81, 7.61, 14.49], [-1.8, 3.81, 15.76], [1.8, 11.42, 15.76], [-1.8, 11.42, 15.76], [1.8, 3.81, 15.76], [0.0, 5.71, 15.83], [0.0, 1.9, 15.83], [0.0, 13.32, 15.83], [0.0, 9.51, 15.83], [-5.81, 7.61, 15.91], [-1.8, 7.61, 15.91], [1.8, 7.61, 15.91], [5.81, 7.61, 15.91], [3.81, 11.42, 17.18], [3.81, 3.81, 17.18], [0.0, 9.41, 18.45], [0.0, 13.42, 18.45], [0.0, 1.8, 18.45], [0.0, 5.81, 18.45], [5.71, 7.61, 18.53], [1.9, 7.61, 18.53], [-1.9, 7.61, 18.53], [-5.71, 7.61, 18.53], [-3.81, 5.81, 18.6], [3.81, 9.41, 18.6], [3.81, 5.81, 18.6], [-3.81, 9.41, 18.6], [0.03, 11.41, 19.8], [-0.05, 3.81, 19.87], [2.01, 7.61, 21.18], [-1.98, 7.58, 21.16], [-5.64, 7.6, 21.15], [5.61, 7.63, 21.13], [3.82, 9.5, 21.32], [3.82, 5.71, 21.19], [-3.8, 9.47, 21.22], [-3.82, 5.74, 21.23], [-2.0, 11.38, 21.11], [2.03, 11.42, 21.18], [-2.0, 3.83, 21.36], [2.0, 3.77, 21.19], [0.01, 7.63, 22.72], [-0.06, 15.05, 22.57], [-4.02, 5.73, 23.93], [-3.75, 9.6, 23.79], [3.98, 5.53, 23.73], [3.81, 9.76, 23.92], [1.96, 3.89, 23.72], [-2.07, 4.13, 23.94], [1.79, 11.34, 23.7], [-1.75, 11.36, 23.62], [-0.02, 9.63, 24.2], [0.04, 5.56, 24.11], [0.49, 1.62, 24.3], [0.05, 13.16, 24.09], [-5.04, 7.81, 24.94], [-3.69, 5.46, 48.45], [-3.13, 7.43, 47.17], [-2.23, 3.99, 47.19], [-4.84, 9.15, 46.7], [-1.15, 5.45, 45.58], [-5.93, 7.69, 45.12], [0.54, 3.77, 45.05], [-4.25, 6.01, 44.39], [-0.5, 2.27, 43.46], [-3.23, 7.53, 42.81], [-2.15, 3.93, 42.73], [-4.91, 9.2, 42.18], [-1.09, 5.4, 41.13], [-5.97, 7.72, 40.58], [0.59, 3.72, 40.53], [-4.29, 6.03, 39.97], [-0.48, 2.24, 38.93], [-3.23, 7.51, 38.38], [-2.15, 3.93, 38.32], [-4.91, 9.2, 37.77], [-1.09, 5.4, 36.73], [-5.97, 7.72, 36.17], [0.59, 3.72, 36.12], [-4.29, 6.03, 35.57], [-0.48, 2.24, 34.53], [-3.23, 7.51, 33.97], [-2.15, 3.93, 33.92], [-4.91, 9.2, 33.37], [-1.09, 5.4, 32.32], [-5.97, 7.72, 31.77], [0.58, 3.73, 31.71], [-4.3, 6.04, 31.1], [-0.46, 2.21, 30.13], [-3.17, 7.53, 29.52], [-2.18, 3.93, 29.52], [-4.93, 9.08, 28.89], [-1.09, 5.4, 27.93], [-5.71, 7.55, 27.27], [0.57, 3.56, 27.52], [-0.87, 2.63, 25.89], [1.38, 10.53, 48.45], [1.95, 12.5, 47.17], [2.84, 9.07, 47.19], [0.23, 14.22, 46.7], [3.92, 10.53, 45.58], [-0.85, 12.77, 45.12], [5.62, 8.84, 45.05], [0.83, 11.08, 44.39], [4.58, 7.34, 43.46], [1.85, 12.6, 42.81], [2.92, 9.0, 42.73], [0.16, 14.27, 42.18], [3.98, 10.48, 41.13], [-0.89, 12.79, 40.58], [5.66, 8.79, 40.53], [0.79, 11.11, 39.97], [4.6, 7.32, 38.93], [1.85, 12.59, 38.38], [2.92, 9.0, 38.32], [0.16, 14.27, 37.77], [3.98, 10.48, 36.73], [-0.89, 12.79, 36.17], [5.66, 8.79, 36.12], [0.79, 11.11, 35.57], [4.6, 7.32, 34.53], [1.85, 12.59, 33.97], [2.92, 9.0, 33.92], [0.16, 14.27, 33.37], [3.98, 10.48, 32.32], [-0.89, 12.8, 31.76], [5.64, 8.79, 31.72], [0.75, 11.12, 31.08], [4.64, 7.29, 30.13], [1.84, 12.56, 29.5], [2.94, 8.95, 29.4], [0.26, 14.27, 28.79], [4.01, 10.45, 27.88], [-0.95, 12.77, 27.33], [5.79, 8.78, 27.37], [5.31, 6.74, 25.98], [-1.16, 8.0, 48.45], [-0.59, 9.97, 47.17], [0.31, 6.53, 47.19], [-2.31, 11.68, 46.7], [1.38, 7.99, 45.58], [-3.39, 10.23, 45.12], [3.08, 6.3, 45.05], [-1.71, 8.54, 44.39], [2.04, 4.81, 43.46], [-0.69, 10.06, 42.81], [0.38, 6.46, 42.73], [-2.37, 11.73, 42.18], [1.44, 7.94, 41.13], [-3.43, 10.25, 40.58], [3.12, 6.26, 40.53], [-1.75, 8.57, 39.97], [2.06, 4.78, 38.93], [-0.69, 10.05, 38.38], [0.38, 6.46, 38.32], [-2.37, 11.73, 37.77], [1.44, 7.94, 36.73], [-3.43, 10.25, 36.17], [3.12, 6.26, 36.12], [-1.75, 8.57, 35.57], [2.06, 4.78, 34.53], [-0.69, 10.05, 33.97], [0.38, 6.46, 33.92], [-2.37, 11.73, 33.37], [1.44, 7.94, 32.32], [-3.44, 10.26, 31.77], [3.14, 6.25, 31.69], [-1.74, 8.62, 31.12], [2.09, 4.75, 30.14], [-0.75, 10.1, 29.47], [0.42, 6.47, 29.44], [-2.4, 11.82, 28.99], [1.5, 7.86, 27.77], [-3.49, 10.34, 27.34], [3.26, 6.15, 27.33], [2.54, 4.15, 26.37]], "largest_force_eV_per_A": 0.06}, "notes_on_the_results": {"warnings": ["MgIn₂S₄'s bare levels, and so the dipole, are those of its partly filled plane, and may be far from a real surface's. So may the line-up, where the crystals hardly bond.", "The joined cell has rearranged, moving an atom of Mg in MgIn₂S₄ by 1.3 Å, and another search could end elsewhere.", "Alone, the slab of MgIn₂S₄ has rearranged, moving an atom of Mg by 2.0 Å. Its bare levels are that slab's, and the work is measured against it.", "The comparison with measurements was made on an earlier build than this pair's runs, and wasn't repeated on theirs."]}, "run_times": ["structure search with the learned potential PET-MAD and D3 (218 atoms): 525 s on 16 vCPUs (AMD EPYC).", "r²SCAN+rVV10 potentials and edges of a bulk crystal in our DFT code, 2 runs (8 to 14 atoms): 6 to 9 s each on 16 vCPUs (AMD EPYC, Intel Xeon).", "HSE06 band edges of a bulk crystal in our DFT code, 2 runs (8 to 14 atoms): 6 to 21 s each on 16 vCPUs (AMD EPYC, Intel Xeon).", "r²SCAN+rVV10 relaxation of a slab in our DFT code, 3 runs (98 to 218 atoms): 119 to 911 s each on 16 vCPUs (Intel Xeon).", "r²SCAN+rVV10 single point of a slab in our DFT code, 3 runs (98 to 218 atoms): 60 to 270 s each on 16 vCPUs (Intel Xeon).", "structure search with the learned potential PET-MAD and D3 (218 atoms): 699 s on 16 vCPUs (AMD EPYC).", "r²SCAN+rVV10 single point of a slab in our DFT code, 2 runs (218 atoms): 143 to 161 s each on 16 vCPUs (Intel Xeon).", "r²SCAN+rVV10 single point of a slab in our DFT code, 4 runs (98 to 120 atoms): 37 to 151 s each on 8 vCPUs (AMD EPYC, Intel Xeon).", "potentials and band edges of a bulk crystal in our DFT code, in r²SCAN+rVV10, 2 runs (8 to 14 atoms): 5 s each on 16 vCPUs (AMD EPYC, Intel Xeon).", "r²SCAN+rVV10 relaxation of a slab in our DFT code (218 atoms): 102 s on 32 vCPUs (Intel Xeon).", "r²SCAN+rVV10 relaxation of a slab in our DFT code (98 atoms): 71 s on 8 vCPUs (AMD EPYC).", "r²SCAN+rVV10 relaxation of a slab in our DFT code (120 atoms): 114 s on 16 vCPUs (Intel Xeon).", "energies of bare slabs, with their faces cut and relaxed, in the learned potential PET-MAD with D3 (120 atoms): 73 s on 4 vCPUs (AMD EPYC).", "HSE06 band edges of MgIn₂S₄, at listed points and over the zone, in our DFT code (14 atoms): 29 s on 16 vCPUs (Intel Xeon).", "HSE06 band edges of GeS, at listed points and over the zone, in our DFT code (8 atoms): 12 s on 16 vCPUs (AMD EPYC)."]}